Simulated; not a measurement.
{"property": "segregation of a dopant, solute or vacancy to a planar fault", "host": "AlN", "host_structure": "zinc-blende", "fault": "intrinsic stacking fault on (1 1 1)", "guest": "B on a site of Al, neutral", "series": ["Guests on sites of Al at the intrinsic stacking fault on (1 1 1) in zinc-blende AlN"], "definition": "A segregation energy is that of the cell with the guest at a site, less that with it at the reference, 12.9 Å from the fault's middle. A negative one means that the fault binds the guest. The record is for this charge alone, which needn't be the stable one.", "method": "r²SCAN in VASP 6.6.1, with plane waves and PAW, in a fixed periodic cell of 264 sites, in which the faults lie 28 Å apart and the guest 10.7 Å from its images. The learned potential PET-MAD, which knows no charge, relaxed 24 starts, with the guest or its neighbours pushed off each site. r²SCAN relaxed every atom, from each ideal site, shaken and without symmetry. It took the PAW files N, Al and B, and our own optimiser moved the atoms. Any Bader charges are critic2's, on VASP's grid, and any moments are within the PAW spheres. The plane waves had a cutoff of 500 eV, with Gaussian smearing of 0.01 eV, and energies are taken to zero width. The k-mesh was 2×2×1, shifted off Γ. Each final structure was run with and without spin, unless it had closed shells and a gap of over 0.4 eV, and the lower state kept. HSE06 and PBEsol repeated the main sites as single points on r²SCAN's structures, at 500 and 500 eV. The structures were scaled by 1.002 for PBEsol, which brings the pure host to that functional's own volume. HSE06 began from r²SCAN's spin, at the one k-point (¼, ¼, ¼) and with a coarser grid for the orbitals, and its energies add r²SCAN's change from those to its own mesh and grid. There is no spin–orbit coupling, and no vibration or temperature. Neighbours are listed out to 2.31 Å, or to 1.22 times the nearest one's distance if that is more. The clean fault's and the perfect crystal's values are from smaller cells, with their own meshes and cutoffs.", "known_errors": "No segregation energy has been checked against a measurement. Wider or longer cells moved ten guests' energies by 0.003 eV (3%) on average, and at most by 0.019. A search with about three times the starts, and harder shakes, changed one of 32 cases drawn at random by over 0.01 eV: an interstitial H, by 0.08. None of those guests had a lone pair. Any checks and tests that are quoted were made in another program, our DFT code, on like cells. On 33 cases in semiconductors, the two programs' segregation energies differed on average by 0.005 eV (2%) in r²SCAN and 0.004 (2%) in HSE06, and at most by 0.04 of 1.5 eV.", "segregation_energy_on_the_site_nearest_the_fault's_middle_eV": {"r2SCAN": -0.074, "HSE06": -0.073, "PBEsol": -0.077}, "agreement": "The methods agree on the sign. They span 0.004, or 5% of their mean size.", "sites": [{"height_ang": 0.31, "segregation_energy_eV": {"r2SCAN": -0.074, "HSE06": -0.073, "PBEsol": -0.077}, "r2SCAN": {"without_the_guest": {"stacking": "hexagonal", "neighbours_ang": "4 N at 1.887"}, "neighbours_ang": "1 N at 1.647, 3 N at 1.684", "move_off_the_site_ang": 0.03, "bader_charge_e": 2.2, "gap_on_a_mesh_that_misses_the_band_edges_eV": 4.17}}, {"height_ang": -2.19, "segregation_energy_eV": {"r2SCAN": -0.056, "HSE06": -0.055, "PBEsol": -0.056}, "r2SCAN": {"without_the_guest": {"stacking": "hexagonal", "neighbours_ang": "1 N at 1.884, 3 N at 1.890"}, "neighbours_ang": "1 N at 1.653, 3 N at 1.687", "move_off_the_site_ang": 0.02, "bader_charge_e": 2.2, "gap_on_a_mesh_that_misses_the_band_edges_eV": 4.19}}, {"height_ang": 2.81, "segregation_energy_eV": {"r2SCAN": -0.016}, "r2SCAN": {"without_the_guest": {"stacking": "cubic", "neighbours_ang": "3 N at 1.887, 1 N at 1.895"}, "neighbours_ang": "1 N at 1.667, 3 N at 1.680", "move_off_the_site_ang": 0.02, "bader_charge_e": 2.2, "gap_on_a_mesh_that_misses_the_band_edges_eV": 4.16}}, {"height_ang": -4.71, "segregation_energy_eV": {"r2SCAN": 0.003}, "r2SCAN": {"without_the_guest": {"stacking": "cubic", "neighbours_ang": "4 N at 1.891"}, "neighbours_ang": "2 N at 1.679, 2 N at 1.682", "move_off_the_site_ang": 0.0, "bader_charge_e": 2.2, "gap_on_a_mesh_that_misses_the_band_edges_eV": 4.2}}, {"height_ang": -12.28, "segregation_energy_eV": {"r2SCAN": 0.0}, "r2SCAN": {"without_the_guest": {"stacking": "cubic", "neighbours_ang": "4 N at 1.891"}, "neighbours_ang": "4 N at 1.681", "move_off_the_site_ang": 0.0, "bader_charge_e": 2.2, "gap_on_a_mesh_that_misses_the_band_edges_eV": 4.22}}, {"height_ang": 12.9, "role": "the reference", "stands_at_eV": 0.0, "r2SCAN": {"without_the_guest": {"stacking": "cubic", "neighbours_ang": "4 N at 1.891"}, "neighbours_ang": "4 N at 1.681", "move_off_the_site_ang": 0.0, "bader_charge_e": 2.2, "gap_on_a_mesh_that_misses_the_band_edges_eV": 4.22}}], "change_in_the_fault's_energy_for_each_percent_of_those_sites_mJ_per_m2": {"about": "It's an estimate for dilute guests spread at random, with no segregation. One part sums the energies on the 4 atomic planes of Al nearest the fault, and is uncertain by about 0.4, from the reference alone. The other is from the fault's own stress, as each per cent changes the lattice by −0.157%, taken as alike along all axes.", "r2SCAN": 0.4, "its_parts": {"from_the_sites": -2.8, "from_the_lattice": 3.1}}, "relaxation_volume_at_the_reference_from_the_cell's_pressure_r2SCAN_ang3": -9.8, "clean_fault_r2SCAN": {"energy_mJ_per_m2": -166, "expansion_along_the_normal_ang": -0.045, "volume_for_each_site_ang3": 10.4}, "perfect_crystal_r2SCAN": {"space_group": "F-43m (216)", "unstrained_cell_to_which_the_indices_refer": {"a_ang": 4.368, "b_ang": 4.368, "c_ang": 4.368, "alpha": 90.0, "beta": 90.0, "gamma": 90.0}, "bulk_modulus_at_fixed_shape_and_sites_GPa": 212, "unstrained_gap_on_its_own_denser_mesh_eV": 3.94}, "structures_r2SCAN": {"about": "The atoms are those nearest the guest, in Å from it, with z along the fault's normal.", "cell_ang": [[9.265, -5.349, 0.0], [0.0, 10.698, 0.0], [0.0, 0.0, 27.693]], "at_a_height_of_0.31_ang": ["B 0.000 0.000 0.000", "N 0.000 0.000 1.647", "N 1.371 -0.792 -0.571", "N -1.373 -0.792 -0.572", "N -0.001 1.584 -0.571", "Al -1.526 -0.881 2.411", "Al 0.000 1.762 2.411", "Al 1.525 -0.881 2.411", "Al -0.001 1.737 -2.485", "Al 1.503 -0.868 -2.485", "Al -1.505 -0.868 -2.485", "Al 1.532 2.620 -0.020", "Al 3.035 0.018 -0.020", "Al -1.503 -2.637 -0.020", "Al 1.502 -2.637 -0.020", "Al -3.036 0.018 -0.020", "Al -1.533 2.620 -0.020", "N -0.001 0.000 -3.179"], "at_the_reference": ["B 0.000 0.000 0.000", "N 0.000 0.000 1.679", "N 0.000 -1.585 -0.558", "N 1.374 0.794 -0.558", "N -1.374 0.794 -0.558", "Al 1.523 -0.879 2.458", "Al -1.524 -0.879 2.458", "Al 0.000 1.759 2.458", "Al 1.506 0.870 -2.478", "Al 0.000 -1.738 -2.478", "Al -1.506 0.870 -2.478", "Al 3.034 -0.012 0.002", "Al -1.528 -2.621 0.003", "Al 1.528 -2.621 0.003", "Al -3.034 -0.012 0.003", "Al 1.507 2.634 0.002", "Al -1.507 2.634 0.002"]}, "run_times": ["r²SCAN relaxation of the perfect crystal, in VASP (2 atoms): 113 s on 16 vCPUs (Intel Xeon).", "r²SCAN relaxation of a fault, with single points of it and of the perfect crystal, in VASP (22 atoms): 637 s on 32 vCPUs (AMD EPYC).", "a search of a guest's sites and forms on the learned potential PET-MAD (264 atoms): 177 s on 16 vCPUs (AMD EPYC).", "r²SCAN runs of the wide cell without a guest, in VASP, 2 runs (264 atoms): 1,190 to 8,122 s each on 32 vCPUs (AMD EPYC).", "r²SCAN relaxation and single point of a guest at one site, in VASP, 6 runs (264 atoms): 4,302 to 7,345 s each on 32 vCPUs (AMD EPYC).", "HSE06 single points on r²SCAN's structures, in VASP, 3 runs (264 atoms): 3,426 to 4,028 s each on 32 vCPUs (AMD EPYC).", "PBEsol search for the perfect crystal's volume, in VASP (2 atoms): 26 s on 16 vCPUs (AMD EPYC).", "PBEsol single points on r²SCAN's structures, in VASP, 3 runs (264 atoms): 390 to 417 s each on 32 vCPUs (AMD EPYC, Intel Xeon)."]}